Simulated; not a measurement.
{"subject": "Segregation of Ag to the (20-21)[1-210] symmetric tilt boundary of Ru (hcp)", "series": ["Guests at the (20-21)[1-210] symmetric tilt boundary of Ru (hcp), in which the guest changes", "Ag at the grain boundaries of Ru (hcp), in which the boundary changes", "Ag at the (20-21)[1-210] symmetric tilt boundary of hcp metals, in which the host changes"], "method": "Plane-wave PAW r²SCAN, at a cutoff of 450 eV, with no spin–orbit coupling, zero-point energy or entropy. The periodic cell has 132 sites and one guest for every 0.72 nm² of the boundary, 8.1 Å from its images. Its size is fixed, and its second boundary, whose atoms are held, is 12.5 Å away. The learned potential PET-MAD proposed forms at the boundary from 23 starts. r²SCAN relaxed 6 of those forms, mostly the likeliest to be lowest. The perfect crystal, in a cell of 96 sites, was searched likewise. The starts had the guest both on sites and in holes, and an atom that it replaces goes to the perfect crystal. A guest beside a vacancy wasn't tried, and a large one may lie lower there. Relaxations ran to 0.015 eV/Å, looser than the program's default, on 5 k-points with a Gaussian smearing of 0.25 eV. Each energy is a single point on 33 k-points, at a smearing of 0.15 eV, with a search for lower electronic states, extrapolated to no smearing. In those the program solves a few k-points and interpolates to the rest, which isn't its default, and the search's trials take a coarser mesh. The other cells' meshes are about as dense. The other methods are such single points on r²SCAN's lowest structures, scaled to their own volume of Ru: PBEsol (360 eV, lengths × 0.9954) and RPBE (360 eV, lengths × 1.0116). Neighbours are an element's atoms up to 1.25 times as far as its nearest. A segregation energy is a form's energy less that of the guest's lowest form in the perfect crystal, so a negative one means that the boundary binds it. Whether the guest would dissolve or precipitate isn't tested.", "known_errors": "In our tests on 14 cases in metals, twice the area moved the lowest segregation energy by 0.04 eV on average (6% of the mean size, and at most 0.20 eV), and the change in the work of separation by 0.05 eV on average (5% of the mean size, and at most 0.39 eV). Harder searches on other potentials found a form over 0.05 eV lower, in the bulk or at the boundary, in none of 40 random cases, and on the faces in 1 of 40.", "lab_check": "This sort missed its lab check, of segregation energies in metals. Differences between guests' enthalpies in one metal were off by 0.43 eV, or 139% of their measured size. The median of three of our higher-energy boundaries stood for a polycrystal. Ours is the lowest site's energy at 0 K, while a measurement is made hot, and averages over many sites.", "clean_boundary": {"method": "r²SCAN", "crystal": "hcp", "disorientation_deg": 30.73, "energy_J_m2": 1.03, "excess_volume_A": 0.12, "work_of_separation_J_m2": 5.5, "roomiest_hole_radius_A": 2.03, "roomiest_hole_radius_in_the_bulk_A": 1.89, "repeat_in_coincidence_cells": 1, "found_by": "A search of 1,447 trials on interatomic potentials, ranked by the learned PET-MAD, varied the grains' slide, the boundary's number of atoms and its repeat, at the crystal's composition. r²SCAN relaxed the lowest candidates, and this is the lowest of those that ended soundly, or the simplest that ties with it."}, "in_the_perfect_crystal": [{"form": "in place of Ru", "r²SCAN": {"site_without_the_guest": {"neighbours": "12 Ru at a mean 2.67 Å", "Voronoi_volume_A3": 13.5}, "guest_to_neighbours_A": {"Ru": [2.69, 2.69, 2.69, 2.7, 2.7, 2.7, 2.74, 2.74, 2.74, 2.74, 2.74, 2.74]}, "guest_Voronoi_volume_A3": 14.2, "largest_move_of_the_host_A": 0.06, "guest_Bader_charge_e": -0.12}}], "at_the_boundary": [{"form": "in place of Ru, on the plane (the roomiest site)", "such_places_per_nm2": 4.18, "r²SCAN": {"site_without_the_guest": {"neighbours": "12 Ru at a mean 2.73 Å", "Voronoi_volume_A3": 14.7}, "guest_to_neighbours_A": {"Ru": [2.72, 2.72, 2.74, 2.74, 2.77, 2.77, 2.82, 2.82, 2.84, 2.84, 2.84, 2.84]}, "guest_Voronoi_volume_A3": 15.5, "largest_move_of_the_host_A": 0.07, "guest_Bader_charge_e": -0.09}}, {"form": "in place of Ru, 1.3 Å from the plane", "such_places_per_nm2": 8.37, "r²SCAN": {"site_without_the_guest": {"neighbours": "11 Ru at a mean 2.65 Å", "Voronoi_volume_A3": 13.9}, "guest_to_neighbours_A": {"Ru": [2.65, 2.68, 2.68, 2.71, 2.71, 2.72, 2.72, 2.74, 2.74, 2.77, 2.77]}, "guest_Voronoi_volume_A3": 14.9, "largest_move_of_the_host_A": 0.09, "guest_Bader_charge_e": -0.11}}, {"form": "in place of Ru, 1.2 Å from the plane", "such_places_per_nm2": 8.37, "r²SCAN": {"site_without_the_guest": {"neighbours": "10 Ru at a mean 2.62 Å", "Voronoi_volume_A3": 13.9}, "guest_to_neighbours_A": {"Ru": [2.48, 2.66, 2.66, 2.66, 2.66, 2.69, 2.69, 2.75, 2.75, 2.77]}, "guest_Voronoi_volume_A3": 14.8, "largest_move_of_the_host_A": 0.11, "guest_Bader_charge_e": -0.14}}, {"form": "in place of Ru, 2.2 Å from the plane", "such_places_per_nm2": 8.37, "r²SCAN": {"site_without_the_guest": {"neighbours": "12 Ru at a mean 2.67 Å", "Voronoi_volume_A3": 13.5}, "guest_to_neighbours_A": {"Ru": [2.66, 2.66, 2.7, 2.7, 2.71, 2.72, 2.72, 2.73, 2.73, 2.76, 2.76, 2.83]}, "guest_Voronoi_volume_A3": 14.3, "largest_move_of_the_host_A": 0.08, "guest_Bader_charge_e": -0.13}}, {"form": "in place of Ru, 3.4 Å from the plane (the tightest site)", "such_places_per_nm2": 8.37, "r²SCAN": {"site_without_the_guest": {"neighbours": "12 Ru at a mean 2.66 Å", "Voronoi_volume_A3": 13.3}, "guest_to_neighbours_A": {"Ru": [2.67, 2.67, 2.67, 2.7, 2.7, 2.71, 2.71, 2.71, 2.71, 2.74, 2.75, 2.76]}, "guest_Voronoi_volume_A3": 14.1, "largest_move_of_the_host_A": 0.08, "guest_Bader_charge_e": -0.12}}, {"form": "in place of Ru, 2.4 Å from the plane", "such_places_per_nm2": 8.37, "r²SCAN": {"site_without_the_guest": {"neighbours": "12 Ru at a mean 2.69 Å", "Voronoi_volume_A3": 13.7}, "guest_to_neighbours_A": {"Ru": [2.66, 2.67, 2.67, 2.67, 2.73, 2.74, 2.75, 2.75, 2.79, 2.79, 2.84, 2.84]}, "guest_Voronoi_volume_A3": 14.6, "largest_move_of_the_host_A": 0.08, "guest_Bader_charge_e": -0.13}}], "cohesion": {"method": "The cell is parted at the weakest cut that was found for the clean boundary (others may be as weak) by 13 Å of vacuum, with a dipole correction, and relaxed. The change in the work of separation is the guest's energy on the faces less that in its lowest form at the boundary (Rice and Wang's measure), so a positive one strengthens it and a negative one embrittles it. This is ideal brittle parting, with no plasticity, and it matters only as far as the guest gathers there. r²SCAN relaxed 5 of the potential's forms on the faces.", "lab_check": "This sort passed its lab check, of the sign of a guest's effect on cohesion in metals. Most of those measurements are loose, and the size of the change is unchecked.", "doubts": ["Some of these results are doubtful; see the notes after them."], "with_the_guest_in_its_lowest_form_on_or_just_under_either_face": {"form": "added, 1.1 Å beyond the outermost plane of a face", "r²SCAN": {"guest_to_neighbours_A": {"Ru": [2.76, 2.77, 2.78, 2.79]}, "largest_move_of_the_host_A": 0.06, "guest_Bader_charge_e": 0.03, "change_in_work_function_eV": -0.35, "segregation_energy_eV": -2.21}, "change_in_work_of_separation_eV_per_guest": {"r²SCAN": -1.2, "PBEsol": -1.15, "RPBE": -1.34}, "at_this_coverage": {"r²SCAN": {"J_m2": -0.27, "percent_of_the_clean_work": -4.9}}, "agreement": "The methods agree on the sign. In r²SCAN, PBEsol and RPBE it lowers the work of separation of the boundary. They span 0.19 eV, or 14% of the largest."}, "with_the_guest_left_where_that_cut_finds_it": {"form": "in place of Ru, 0.2 Å beyond the outermost plane of a face", "r²SCAN": {"site_without_the_guest": {"neighbours": "8 Ru at a mean 2.63 Å"}, "guest_off_that_site_A": 0.48, "guest_to_neighbours_A": {"Ru": [2.71, 2.8, 2.8, 2.81, 2.81, 2.96, 2.96, 2.97]}, "largest_move_of_the_host_A": 0.07, "guest_Bader_charge_e": -0.09, "change_in_work_function_eV": -0.05, "segregation_energy_eV": -2.08}, "change_in_work_of_separation_eV_per_guest": {"r²SCAN": -1.06, "PBEsol": -1.05, "RPBE": -1.09}, "at_this_coverage": {"r²SCAN": {"J_m2": -0.24, "percent_of_the_clean_work": -4.3}}, "agreement": "The methods agree on the sign. In r²SCAN, PBEsol and RPBE it lowers the work of this parting, which isn't the easiest. They span 0.04 eV, or 4% of the largest."}, "notes_on_the_results": {"doubts": ["In r²SCAN, on the faces, the cell without the guest is magnetic, which may be an artefact."]}}, "structure": {"about": "The lowest form at the boundary, relaxed in r²SCAN, in Å, from the guest outwards. The boundary is normal to z.", "cell": [[8.112, 0.0, 0.0], [-4.056, 8.84, 0.0], [0.0, 0.0, 25.071]], "atoms": "Ag 0.00 0.00 0.00; Ru 0.00 -2.46 -1.16; Ru 0.00 -2.46 1.16; Ru -1.40 2.35 0.00; Ru 1.40 2.35 0.00; Ru -2.76 0.04 0.00; Ru 2.77 0.04 0.00; Ru 0.00 1.72 2.23; Ru 0.01 1.73 -2.23; Ru -1.36 -0.56 -2.43; Ru -1.36 -0.56 2.43; Ru 1.37 -0.56 -2.42; Ru 1.37 -0.56 2.43; Ru -2.69 -2.41 -1.18; Ru -2.70 -2.41 1.18; Ru 2.70 -2.41 1.18; Ru 2.70 -2.41 -1.18; Ru -2.69 1.70 -2.21; Ru -2.69 1.69 2.21; Ru 2.70 1.69 2.21; Ru 2.70 1.70 -2.21; Ru 0.00 4.18 1.33; Ru 0.00 4.19 -1.33; Ru -4.05 2.33 0.00; Ru 4.06 -0.55 -2.38; Ru 4.06 -0.55 2.38; Ru -1.35 -3.03 -3.40; Ru -1.35 -3.03 3.40; Ru 1.36 -3.03 -3.40; Ru 1.36 -3.03 3.40; Ru 0.00 -1.16 -4.66; Ru 0.00 -1.16 4.66; Ru -1.35 1.10 -4.50; Ru -1.35 1.10 4.50; Ru 1.36 1.10 -4.50; Ru 1.36 1.10 4.50; Ru -2.70 4.18 1.34; Ru -2.70 4.18 -1.34; Ru -1.35 3.55 3.53; Ru -1.35 3.55 -3.53; Ru 1.35 3.55 3.53; Ru 1.35 3.55 -3.53; Ru -2.69 -1.16 -4.66; Ru -2.69 -1.16 4.66; Ru 2.70 -1.16 4.66; Ru 2.70 -1.16 -4.66; Ru 4.06 -3.02 3.39; Ru 4.06 -3.02 -3.39; Ru -4.05 1.09 -4.49; Ru -4.05 1.09 4.49; Ru -4.05 3.53 3.52; Ru -4.05 3.54 -3.52; Ru 0.00 2.93 5.81; Ru 0.00 2.93 -5.81; Ru 0.01 -3.65 -5.62; Ru 0.00 -3.65 5.63; Ru 0.01 0.47 -6.74; Ru 0.00 0.47 6.74; Ru -5.41 4.18 1.34; Ru -5.41 4.18 -1.34; Ru -2.70 2.93 5.81; Ru -2.70 2.93 -5.81; Ru 2.71 2.93 5.81; Ru 2.71 2.93 -5.81; Ru 2.71 -3.64 -5.62; Ru 2.71 -3.65 5.62; Ru -2.70 0.47 -6.74; Ru -2.70 0.47 6.74; Ru 2.71 0.47 -6.74; Ru 2.71 0.47 6.74; Ru -1.35 -1.79 -6.93; Ru -1.35 -1.79 6.93; Ru 1.36 -1.79 -6.93; Ru 1.36 -1.79 6.93; Ru 4.06 -1.79 6.93; Ru 4.06 -1.79 -6.93; Ru -1.35 2.32 -8.06; Ru -1.35 2.32 8.06; Ru 1.36 2.32 8.06; Ru 1.35 2.32 -8.06; Ru 5.41 -3.65 5.62; Ru 5.41 -3.65 -5.62; Ru -1.35 -4.27 -7.88; Ru -1.35 -4.27 7.88; Ru 1.36 -4.27 -7.88; Ru 1.36 -4.27 7.88; Ru -1.35 -0.14 -9.02; Ru -1.35 -0.14 9.02; Ru 1.36 -0.14 -9.02; Ru 1.36 -0.14 9.02; Ru -4.05 2.32 8.06; Ru -4.05 2.32 -8.06; Ru 0.00 -2.42 9.15; Ru 0.00 -2.42 -9.15; Ru -2.70 -2.42 9.15; Ru -2.70 -2.42 -9.15; Ru 4.06 -4.27 -7.88; Ru 4.06 -4.27 7.88; Ru 2.71 -2.42 9.15; Ru 2.71 -2.42 -9.15; Ru 4.06 -0.14 -9.02; Ru 4.06 -0.14 9.02; Ru 0.00 1.71 -10.33; Ru 0.00 1.71 10.33; Ru -2.70 1.71 10.33; Ru -2.70 1.71 -10.33; Ru 2.71 1.71 -10.33; Ru 2.71 1.71 10.33; Ru -1.35 3.95 -10.17; Ru -1.35 3.95 10.17; Ru 1.36 3.95 10.17; Ru 1.36 3.95 -10.17; Ru 0.01 -0.78 -11.20; Ru 0.01 -0.78 11.20; Ru -2.70 -0.78 -11.20; Ru -2.70 -0.78 11.20; Ru 2.71 -0.78 -11.20; Ru 2.71 -0.78 11.20; Ru -4.05 3.95 -10.17; Ru -4.05 3.95 10.17; Ru -1.35 -3.02 11.36; Ru -1.35 -3.02 -11.36; Ru 1.36 -3.02 11.36; Ru 1.36 -3.02 -11.36; Ru 4.06 -3.02 11.36; Ru 4.06 -3.02 -11.36; Ru -1.35 1.09 -12.54; Ru 1.36 1.09 -12.54; Ru 0.01 3.35 -12.54; Ru -4.05 1.09 -12.54; Ru -2.70 3.35 -12.54; Ru -5.40 3.35 -12.54"}, "run_times": ["relaxations with the learned potential PET-MAD, which propose the guest's sites, 3 runs (96 to 132 atoms): 95 to 222 s each on 16 vCPUs (AMD EPYC).", "r²SCAN relaxation, 12 runs (96 to 132 atoms): 79 to 767 s each on 8 vCPUs (AMD EPYC, AMD EPYC 9755, Intel Xeon).", "r²SCAN single point, with a search for lower electronic states, in the DFT code, 2 runs (96 atoms): 659 to 938 s each on 8 vCPUs (AMD EPYC).", "PBEsol stresses of the perfect crystal, for its lattice, in the DFT code (2 atoms): 13 s on 16 vCPUs (AMD EPYC).", "PBEsol single point, with a search for lower electronic states, in the DFT code, 2 runs (96 atoms): 295 to 612 s each on 8 vCPUs (AMD EPYC).", "RPBE stresses of the perfect crystal, for its lattice, in the DFT code (2 atoms): 13 s on 16 vCPUs (AMD EPYC).", "RPBE single point, with a search for lower electronic states, in the DFT code, 2 runs (96 atoms): 255 to 512 s each on 8 vCPUs (AMD EPYC).", "r²SCAN single point, with a search for lower electronic states, in the DFT code, 7 runs (132 atoms): 678 to 1,786 s each on 16 vCPUs (AMD EPYC, Intel Xeon).", "PBEsol single point, with a search for lower electronic states, in the DFT code, 3 runs (132 to 133 atoms): 21 to 31 s each on one H100.", "PBEsol single point, with a search for lower electronic states, in the DFT code, 2 runs (132 atoms): 21 to 32 s each on one H200.", "RPBE single point, with a search for lower electronic states, in the DFT code, 3 runs (132 to 133 atoms): 24 to 49 s each on one H100.", "RPBE single point, with a search for lower electronic states, in the DFT code, 2 runs (132 atoms): 25 to 38 s each on one H200.", "r²SCAN relaxation, 5 runs (132 to 133 atoms): 295 to 511 s each on 16 vCPUs (AMD EPYC).", "r²SCAN relaxation, 2 runs (132 to 133 atoms): 21 to 26 s each on one H100.", "r²SCAN single point, with a search for lower electronic states, in the DFT code, in which at least one calculation stopped for want of memory (132 atoms): 4,248 s on 16 vCPUs (AMD EPYC).", "r²SCAN single point, with a search for lower electronic states, in the DFT code (132 atoms): 178 s on one H200.", "r²SCAN single point, with a search for lower electronic states, in the DFT code, 3 runs (132 to 133 atoms): 135 to 178 s each on one H100."]}